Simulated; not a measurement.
{"series": "Adsorption of the dimethylaminosilanes on Si(100)-(2×1), with one Cl on each dimer atom", "what_changes": "the number of amino groups", "about": "These values are gathered from the members' own records, and the series may have further members that aren't given here. A pair of members is compared in the methods that have both. The methods disagree on it if two put it in opposite orders, each by more than any stated margin, and it's otherwise too close to tell if one is within that margin. Signs are counted likewise. A percentage is null where the mean size is within the margin. Agreement between methods doesn't show that they're right.", "quantities": [{"quantity": "adsorption energy, in eV", "methods_and_checks": ["Plane-wave PAW DFT, with one adsorbate in a periodic slab's cell. A learned potential proposed the poses, r²SCAN+rVV10 relaxed the best, and the other functionals took its lowest structure, which they relaxed again on metals and left as it was elsewhere, so another form may be lower in them. Each value is for the lowest structure found in which the adsorbate stays whole, counted from the clean slab and the free adsorbate, and is negative for binding. A member that reacted in every start, or in effect in its lowest structure, is missing. Reactions weren't searched for and no barrier was calculated, so a member with no remark on a lower product may be only metastable too. Members can also differ in their cell, as each one's coverage shows, and unlike surfaces in their slab's thickness and in how fully they're ended."], "members": [{"member": "SiH4", "note": "0.8 per nm²; no bond to the surface; its class is unchecked against measurements", "r²SCAN+rVV10": -0.13, "rev-vdW-DF2": -0.13, "RPBE-D3": -0.14, "HSE06-D3": -0.18, "ωB97M-V": -0.16}, {"member": "SiH3(NMe2)", "note": "0.8 per nm²; no bond to the surface; its class is unchecked against measurements", "r²SCAN+rVV10": -0.31, "rev-vdW-DF2": -0.3, "RPBE-D3": -0.3, "HSE06-D3": -0.35, "ωB97M-V": -0.34}, {"member": "SiH2(NMe2)2", "note": "0.8 per nm²; no bond to the surface; its class is unchecked against measurements", "r²SCAN+rVV10": -0.42, "rev-vdW-DF2": -0.37, "RPBE-D3": -0.37, "HSE06-D3": -0.44, "ωB97M-V": -0.48}, {"member": "SiH(NMe2)3", "note": "0.8 per nm²; no bond to the surface; its class is unchecked against measurements; its own record has a doubt", "r²SCAN+rVV10": -0.51, "rev-vdW-DF2": -0.47, "RPBE-D3": -0.47, "HSE06-D3": -0.55}], "agreement": {"margin": 0.05, "all methods": {"on_each_member's_sign": {"agree": 4, "disagree": 0}, "on_each_pair's_order": {"agree": 6, "disagree": 0}}, "rev-vdW-DF2 against r²SCAN+rVV10": {"on_each_member's_sign": {"agree": 4, "disagree": 0}, "on_each_pair's_order": {"agree": 6, "disagree": 0}, "mean_difference": 0.025, "mean_absolute_difference_as_percent_of_the_mean_size": 7.3, "mean_absolute_difference_in_changes_between_members_as_percent_of_their_mean_size": 14.4}, "RPBE-D3 against r²SCAN+rVV10": {"on_each_member's_sign": {"agree": 4, "disagree": 0}, "on_each_pair's_order": {"agree": 6, "disagree": 0}, "mean_difference": 0.0225, "mean_absolute_difference_as_percent_of_the_mean_size": 8.0, "mean_absolute_difference_in_changes_between_members_as_percent_of_their_mean_size": 16.8}, "HSE06-D3 against r²SCAN+rVV10": {"on_each_member's_sign": {"agree": 4, "disagree": 0}, "on_each_pair's_order": {"agree": 6, "disagree": 0}, "mean_difference": -0.0375, "mean_absolute_difference_as_percent_of_the_mean_size": 10.9, "mean_absolute_difference_in_changes_between_members_as_percent_of_their_mean_size": 7.2}, "ωB97M-V against r²SCAN+rVV10": {"on_each_member's_sign": {"agree": 3, "disagree": 0}, "on_each_pair's_order": {"agree": 3, "disagree": 0}, "mean_difference": -0.04, "mean_absolute_difference_as_percent_of_the_mean_size": 14.0, "mean_absolute_difference_in_changes_between_members_as_percent_of_their_mean_size": 10.3}}}]}